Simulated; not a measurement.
{"series": "A film of a polar (Pca2₁) fluorite-type crystal (111), 6 cation planes thick, at the polar bulk's lattice, between Ru(0001) electrodes, polarised upwards, with one O vacancy just above cation plane 5 (by its place in the cubic fluorite), on a site that is fourfold in the bulk", "what_changes": "the film", "about": "These values are gathered from the members' own records, and the series may have further members that aren't given here. A pair of members is compared in the methods that have both. The methods disagree on it if two put it in opposite orders, each by more than any stated margin, and it's otherwise too close to tell if one is within that margin. Signs are counted likewise. A percentage is null where the mean size is within the margin. Agreement between methods doesn't show that they're right.", "quantities": [{"quantity": "the energy to make the defect, in eV, against half of O₂", "methods_and_checks": ["Each is a shorted, periodic stack at 0 K, relaxed in r²SCAN+rVV10 in VASP from one domain, with interfaces that the learned potential PET-MAD proposed. The other methods are single points on that structure. The electrodes are strained onto the film, by amounts and in cells that can differ between members. An alloy is one ordered arrangement. A stack with an electrode of pure Fe, Co or Ni has collinear spin, and any other has no spin, even if it's magnetic. A defect can trade electrons with the electrodes, and a charged one is then a sheet of charge, which can cost more than a dilute one would. These energies have no measured values to be checked against. Faces of nearly the same energy can have very different barriers, and the search can miss a lower one. Between HfO₂, Hf₀.₅Zr₀.₅O₂ and ZrO₂ on one electrode, beyond the usual shift between those films, 30% of the barriers differed by over 0.25 eV (14% of their mean), and the worst by 2.5 eV, which can reverse the change on switching. So such a difference may come from the face that was found, and not from the film or electrode."], "members": [{"member": "HfO₂", "note": "There is one in 45 Å², and the emptied site is 12.7 Å above the bottom cation plane. Its cell has 45 Å², with an electrode strained by up to 2%. It has doubts on a distorted electrode.", "r²SCAN+rVV10": 6.35, "PBEsol": 5.81, "LDA": 6.31, "RPBE": 5.27}, {"member": "Hf₀.₅Zr₀.₅O₂", "note": "There is one in 45 Å², and the emptied site is 12.7 Å above the bottom cation plane. Its cell has 45 Å², with an electrode strained by up to 3%. It has doubts on a distorted electrode.", "r²SCAN+rVV10": 6.13, "PBEsol": 5.63, "LDA": 6.12, "RPBE": 5.09}, {"member": "ZrO₂", "note": "There is one in 46 Å², and the emptied site is 12.8 Å above the bottom cation plane. Its cell has 46 Å², with an electrode strained by up to 3%. It has doubts on a distorted electrode.", "r²SCAN+rVV10": 5.97, "PBEsol": 5.49, "LDA": 5.98, "RPBE": 4.98}], "agreement": {"margin": 0.05, "all methods": {"on_each_member's_sign": {"agree": 3, "disagree": 0}, "on_each_pair's_order": {"agree": 3, "disagree": 0}}, "PBEsol against r²SCAN+rVV10": {"on_each_member's_sign": {"agree": 3, "disagree": 0}, "on_each_pair's_order": {"agree": 3, "disagree": 0}, "mean_difference": -0.507, "mean_absolute_difference_as_percent_of_the_mean_size": 8.2, "mean_absolute_difference_in_changes_between_members_as_percent_of_their_mean_size": 15.8}, "LDA against r²SCAN+rVV10": {"on_each_member's_sign": {"agree": 3, "disagree": 0}, "on_each_pair's_order": {"agree": 3, "disagree": 0}, "mean_difference": -0.0133, "mean_absolute_difference_as_percent_of_the_mean_size": 0.3, "mean_absolute_difference_in_changes_between_members_as_percent_of_their_mean_size": 13.2}, "RPBE against r²SCAN+rVV10": {"on_each_member's_sign": {"agree": 3, "disagree": 0}, "on_each_pair's_order": {"agree": 3, "disagree": 0}, "mean_difference": -1.04, "mean_absolute_difference_as_percent_of_the_mean_size": 16.9, "mean_absolute_difference_in_changes_between_members_as_percent_of_their_mean_size": 23.7}}}]}